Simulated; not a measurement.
{"property": "nucleation of a metal on a surface: a small cluster, flat against heaped", "metal": "Au", "atoms": 6, "substrate": "bare rutile TiO₂(110)", "series": ["Au clusters on bare rutile TiO₂(110), by the number of atoms", "Clusters of 6 atoms on bare rutile TiO₂(110), by the metal", "Clusters of 6 Au atoms, by the substrate"], "slab": "The slab was cut from the bulk crystal, with 3 trilayers, of which the lowest is held. Its back has split water, which stands in for the crystal below. Its cell has 126 atoms. Binding on this face swings with the number of layers. The slab's highest filled level lies in its lower half, about 0.3 eV inside the upper half's gap.", "method": "Plane-wave PAW DFT, with a dipole correction, a 2×2 k-mesh and 0.03 eV of Gaussian smearing, from which the energies are extrapolated to none. r²SCAN+rVV10 (cutoff 570 eV) chose the structures. PBEsol (510 eV) and rev-vdW-DF2 (510 eV) relaxed those again wherever they give a value, with no wider search. All are on r²SCAN+rVV10's lattice. HSE06+D3(BJ) (510 eV) gives single points on r²SCAN+rVV10's structures. In the DFT code each final energy had a search for lower electronic states with collinear spins, which doesn't try every magnetic order. There is no spin–orbit, zero-point or thermal term, and no vibrations were calculated. The free atom is in each method's lowest state, which needn't be the real atom's.", "search": "The learned potentials PET-MAD-S v1.6.0 and PET-OMat-S v1.0.0 (with D3) and a third one relaxed 490 random, grown and altered starts, and any that split or came within 4.3 Å of its periodic image was dropped. r²SCAN+rVV10 at 450 eV on a 1×1 k-mesh shifted off Γ began to relax 19 of their low structures, and went on with 6, of which 3 had the full settings. A potential also chose some of the relaxations' steps, but every structure here ends on DFT's own forces (at most 0.06 eV/Å, or 0.08 in the other relaxed methods).", "definitions": "A cluster is heaped if an atom sits on top of others, or stands over 1.2 Å above one and clearly further from the slab, so an upright one counts. Any other is called flat, and can be tilted, puckered or even three-dimensional. Either may be a saddle. One under which a bond of the slab has parted counts apart, as reacted. Reactions, alloying and defects weren't searched for. But for their difference, the energies are of the lower of flat and heaped, and a positive binding is a gain.", "known_errors": "This method missed our own marks against measurements. In r²SCAN+rVV10, dimers' binding on metals had a median error of 47% (0.09 eV; always guessing the measured median gives 34%), too strong in 6 of 14, with the right sign in 10 of 11 changes over 0.1 eV. Lone atoms' binding, nearly all on metals, had a median error of 26% (0.53 eV; always guessing the measured median gives 15%), too strong in 21 of 26, with the right sign in 48 of 62 changes over 0.1 eV. Whether the flat cluster of six is the lower gave the observed wetting in 50 of 59 pairs, and wrongly said 'wets' in 9 and 'does not wet' in 0, while guessing that metals alone are wetted gets 50. No nitride, silica or passivated face was among these. A search of twice the effort from another seed, on 25 random pairs of this sort, ended over 0.1 eV lower for 8 of 129 structures and as much higher for 1 (by at most 1.2 eV, or 11% of that one's binding against free atoms). It found 6 forms that the first hadn't, and missed 3. With a denser mesh (and a metal one layer thicker) or a wider sheet, the binding per atom of 12 clusters of four against free atoms moved by at most 0.09 eV (2%). Heaped less flat moved by at most 0.11 eV (10% of its mean size), but for one case whose new search missed the lowest heap, by 2.0 eV.", "energies_eV": {"heaped less flat, for the whole cluster (positive if flat is lower)": {"r²SCAN+rVV10": -0.11, "PBEsol": -0.32, "rev-vdW-DF2": -0.26, "HSE06+D3(BJ)": -0.13}, "binding per atom, against lone adatoms": {"r²SCAN+rVV10": 1.53, "PBEsol": 1.65, "rev-vdW-DF2": 1.51, "HSE06+D3(BJ)": 1.51}, "binding of the last atom, against a lone adatom": {"r²SCAN+rVV10": 1.56, "PBEsol": 1.72, "rev-vdW-DF2": 1.68}, "energy per atom over the bulk metal": {"r²SCAN+rVV10": 1.25, "PBEsol": 1.26, "rev-vdW-DF2": 1.1}, "binding per atom, against free atoms": {"r²SCAN+rVV10": 2.57, "PBEsol": 2.47, "rev-vdW-DF2": 2.27, "HSE06+D3(BJ)": 2.33}, "binding against two clusters, of 4 and 2 atoms": {"r²SCAN+rVV10": 0.73, "PBEsol": 0.91, "rev-vdW-DF2": 0.8, "HSE06+D3(BJ)": 0.7}, "binding against two clusters, of 3 and 3 atoms": {"r²SCAN+rVV10": 1.61, "PBEsol": 1.31, "rev-vdW-DF2": 1.4}}, "agreement_on_the_sign": {"heaped less flat, for the whole cluster (positive if flat is lower)": "all 4 methods agree", "binding per atom, against lone adatoms": "all 4 methods agree"}, "structures_in_r²SCAN+rVV10": {"surface_cell_ang": [[10.97, 0.0], [3.31, 10.46]], "flat": {"shape": "planar", "raised_atoms": 0, "distances_between_neighbours_ang": [2.53, 2.54, 2.6, 2.73, 2.73, 2.85, 2.85], "each_atom's_nearest_in_the_slab_ang": ["Ti 2.77, O 3.05, O 3.05", "Ti 2.82, O 3.19, O 3.20", "O 2.26", "O 2.30", "O 2.30", "O 2.26"], "heights_over_the_clean_slab's_highest_atom_but_H_ang": [1.4, 1.38, 1.27, 1.27, 1.28, 1.27], "largest_move_of_a_slab_atom_but_H_ang": 0.22, "bader_charge_e": 0.13, "atoms'_Hirshfeld_moments_muB": [0.0, 0.0, 0.0, 0.0, 0.0, 0.0], "moment_of_the_cell_muB": 0.0, "highest_filled_and_lowest_empty_level_on_the_mesh_from_the_vacuum_eV": [-6.06, -4.96], "binding_within_the_cluster_lifted_off_and_frozen_eV": 10.34, "binding_of_that_frozen_cluster_to_the_slab_eV": 4.99, "distance_to_its_periodic_image_ang": 5.3, "atoms_from_its_middle_ang": ["Au 3.82 2.79 0.09", "Au 1.72 1.26 0.07", "Au -0.98 0.85 -0.04", "Au -1.79 -2.87 -0.04", "Au -3.28 -0.83 -0.04", "Au 0.52 -1.19 -0.04"], "nearest_slab_atoms_ang": ["O 1.47 -2.81 -1.30", "O -2.24 2.25 -1.30", "O -0.89 -4.56 -1.30", "O -4.62 0.53 -1.30", "Ti 4.34 3.18 -2.61", "Ti 1.98 1.45 -2.74", "O -2.30 -0.14 -2.65", "O -0.83 -2.15 -2.65", "O 0.08 1.61 -2.64", "O 1.56 -0.41 -2.65", "Ti -2.75 -2.01 -2.68", "Ti -0.38 -0.28 -2.79", "O -4.71 -1.93 -2.49", "O -3.26 -3.91 -2.50", "O 2.44 3.35 -2.58", "O 3.93 1.31 -2.58", "Ti 0.37 -3.78 -2.47", "Ti -3.49 1.50 -2.47", "Ti 2.77 -2.02 -2.44", "Ti -1.09 3.25 -2.44"]}, "heaped": {"shape": "planar", "raised_atoms": 1, "distances_between_neighbours_ang": [2.59, 2.59, 2.59, 2.59, 2.69, 2.69, 2.7, 2.7, 2.88], "each_atom's_nearest_in_the_slab_ang": ["O 3.32", "O 3.32", "O 2.42", "O 2.43", "O 2.44", "O 3.18"], "heights_over_the_clean_slab's_highest_atom_but_H_ang": [2.19, 2.19, 1.28, 1.24, 1.24, 3.15], "largest_move_of_a_slab_atom_but_H_ang": 0.3, "bader_charge_e": 0.13, "atoms'_Hirshfeld_moments_muB": [0.0, 0.0, 0.0, 0.0, 0.0, 0.0], "moment_of_the_cell_muB": 0.0, "highest_filled_and_lowest_empty_level_on_the_mesh_from_the_vacuum_eV": [-5.97, -5.06], "binding_within_the_cluster_lifted_off_and_frozen_eV": 12.8, "binding_of_that_frozen_cluster_to_the_slab_eV": 2.64, "distance_to_its_periodic_image_ang": 6.5, "atoms_from_its_middle_ang": ["Au -1.58 -0.27 0.31", "Au 0.74 1.43 0.31", "Au 0.82 -1.12 -0.60", "Au 2.97 0.51 -0.64", "Au -1.38 -2.67 -0.64", "Au -1.56 2.13 1.27"], "nearest_slab_atoms_ang": ["O 2.02 -2.76 -1.92", "O 4.39 -1.02 -1.89", "O -0.36 -4.50 -1.89", "Ti -2.18 -1.98 -3.25", "Ti 2.55 1.49 -3.25", "Ti 0.20 -0.27 -3.32", "O 2.11 -0.40 -3.29", "O -0.25 -2.13 -3.29", "O -2.70 -3.88 -3.07", "O 4.52 1.40 -3.07", "O -1.74 2.38 -1.89", "O -1.73 -0.14 -3.01", "O 0.66 1.61 -3.01"]}}, "states_in_HSE06+D3(BJ)": {"flat": {"moment_of_the_cell_muB": 0.0, "highest_filled_and_lowest_empty_level_on_the_mesh_from_the_vacuum_eV": [-6.09, -4.46]}, "heaped": {"moment_of_the_cell_muB": 0.0, "highest_filled_and_lowest_empty_level_on_the_mesh_from_the_vacuum_eV": [-6.18, -4.63]}, "clean slab": {"band_edges_from_the_vacuum_on_a_2x2_mesh_through_Gamma_eV": [-8.27, -4.88]}, "D3's_part_of_heaped_less_flat_which_can_jump_with_coordination_eV": 0.5}, "lone_adatom": {"binding_against_the_free_atom_eV": {"r²SCAN+rVV10": 1.04, "PBEsol": 0.82, "rev-vdW-DF2": 0.76, "HSE06+D3(BJ)": 0.81}, "in_r²SCAN+rVV10": {"each_atom's_nearest_in_the_slab_ang": ["O 2.25"], "heights_over_the_clean_slab's_highest_atom_but_H_ang": [1.15], "largest_move_of_a_slab_atom_but_H_ang": 0.19, "bader_charge_e": 0.04, "atoms'_Hirshfeld_moments_muB": [0.7], "moment_of_the_cell_muB": 1.0, "highest_filled_and_lowest_empty_level_on_the_mesh_from_the_vacuum_eV": [-6.18, -5.12]}}, "free_atom's_unpaired_electrons": {"r²SCAN+rVV10": 1.0, "PBEsol": 1.0, "rev-vdW-DF2": 1.0, "HSE06+D3(BJ)": 1.0}, "bulk_metal_cohesive_energy_eV": {"r²SCAN+rVV10": 3.82, "PBEsol": 3.73, "rev-vdW-DF2": 3.37}, "clean_slab_in_r²SCAN+rVV10": {"band_edges_from_the_vacuum_on_a_2x2_mesh_through_Gamma_eV": [-7.53, -5.3]}, "other_runs": "Those of the lone adatom, the clean slab and the other references are in this pair's record of two atoms, and each smaller cluster's in its own.", "run_times": ["relaxations with a learned potential, and not DFT, 5 runs (132 atoms): 1 to 33 s each on one shared H100.", "search for a cluster's structures on the learned potential PET-MAD-S v1.6.0 (132 atoms): 836 s on 8 vCPUs (AMD EPYC).", "search for a cluster's structures on the learned potential PET-OMat-S v1.0.0 (132 atoms): 653 s on 8 vCPUs (AMD EPYC).", "r²SCAN+rVV10 points of a first look at a cluster, in the DFT code, 7 runs (132 atoms): 125 to 142 s each on 8 vCPUs (AMD EPYC).", "r²SCAN+rVV10 points of a first look at a cluster (first steps chosen on PET-MAD-S v1.6.0, corrected to them), in the DFT code, 6 runs (132 atoms): 154 to 222 s each on 8 vCPUs (AMD EPYC).", "r²SCAN+rVV10 points of a first look at a cluster (first steps chosen on PET-OMat-S v1.0.0, corrected to them), in the DFT code, 6 runs (132 atoms): 135 to 194 s each on 8 vCPUs (AMD EPYC).", "r²SCAN+rVV10 points that relax a cluster (first steps chosen on PET-MAD-S v1.6.0, corrected to them), in the DFT code (132 atoms): 65 s on 8 vCPUs (AMD EPYC).", "r²SCAN+rVV10 points that relax a cluster, in the DFT code, 4 runs (132 atoms): 34 to 80 s each on 8 vCPUs (AMD EPYC).", "r²SCAN+rVV10 points that relax a cluster (first steps chosen on PET-OMat-S v1.0.0, corrected to them), in the DFT code (132 atoms): 94 s on 8 vCPUs (AMD EPYC).", "r²SCAN+rVV10 points that relax a cluster, with the search for lower states (first steps chosen on PET-MAD-S v1.6.0, corrected to them), in the DFT code (132 atoms): 318 s on 16 vCPUs (AMD EPYC).", "r²SCAN+rVV10 points that relax a cluster, with the search for lower states, in the DFT code, 2 runs (132 atoms): 753 to 802 s each on 16 vCPUs (AMD EPYC).", "PBEsol points that relax a cluster, with the search for lower states (first steps chosen on PET-MAD-S v1.6.0, corrected to them), in the DFT code (132 atoms): 260 s on 16 vCPUs (AMD EPYC).", "rev-vdW-DF2 points that relax a cluster, with the search for lower states (first steps chosen on PET-MAD-S v1.6.0, corrected to them), in the DFT code (132 atoms): 239 s on 16 vCPUs (AMD EPYC).", "HSE06+D3(BJ) single point of a cluster on its slab, with the search for lower states, in the DFT code, 2 runs (132 atoms): 2,040 to 3,431 s each on 32 vCPUs (AMD EPYC, AMD EPYC 9755).", "r²SCAN+rVV10 single points of a cluster lifted off its slab, with the search for lower states, in the DFT code, 2 runs (6 atoms): 36 to 232 s each on 8 vCPUs (AMD EPYC).", "PBEsol points that relax a cluster, with the search for lower states, in the DFT code (132 atoms): 246 s on 16 vCPUs (AMD EPYC).", "rev-vdW-DF2 points that relax a cluster, with the search for lower states, in the DFT code (132 atoms): 311 s on 16 vCPUs (AMD EPYC)."]}